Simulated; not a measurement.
{"formula": "Sr2NbN3", "space_group": "Cmc2_1", "property": "orbital make-up of the electronic states", "method": {"name": "r²SCAN, with Löwdin's projections of the states", "program": "our DFT code", "known_error": "In our tests on 61 crystals, our DFT code and VASP agreed within 0.05 eV on a centre and 1 point on a share nine times in ten, but another choice of orbitals often changes a share by 10 to 60% of itself, and typically moves a centre by 0.1 eV, or by 0.3 for an early metal's d and 0.7 for a metal's p."}, "notes": ["Our DFT code projects the states on free atoms' orbitals, made orthogonal by Löwdin's method, and our own script averages over energy, so counts and shares are approximate.", "A shell's centre is the mean energy of the middle 80% of its filled states, over all its element's atoms, and its marks are the means around their 10% and 90% points. Its count includes its share of the bonds, so a formally empty shell has one too.", "What a shell has below the lowest energy that is counted, as in the 2s bands of N, O and F, is left out, so its count can be short.", "Energies are from the valence-band top, and states are counted down to −12 eV. A shell may have gaps between its marks, so its centre is a mean and needn't be a level. Weight in a distant band can pull a mark far out, and the centre too.", "The shares of the highest filled and the lowest empty state are means over any states that are degenerate with them. Those within 0.3 eV can differ, since a flatter band nearby can outweigh that state.", "The rest of the states lies in shells that aren't named, such as most elements' outer s, or in no orbital, as between the atoms. At the lowest empty state it is so large that the named shells are a poor description. Most metals' empty p shells aren't projected on, so their neighbours' counts and shares take in part of that weight.", "The empty d shell of Sr is projected on for the shares, and not for the counts.", "The d shell of Sr is wide enough to take in part of the neighbours' states, so its weight in the filled states can be too high.", "The remaining notes are on the crystal's structure and ground state.", "The gap in r²SCAN is typically 20 to 30% too narrow, by our tests."], "caution": "The crystal's structure or ground state is in some doubt; see the notes after the results.", "values": {"filled_shells": {"Nb 4d": {"electrons_per_atom": 3.3, "centre_eV": -2.62, "lower_mark_eV": -5.8, "upper_mark_eV": -1.5}, "N 2p": {"electrons_per_atom": 4.4, "centre_eV": -1.5, "lower_mark_eV": -3.1, "upper_mark_eV": -0.3}}, "shares_within_0.3_eV_of_the_valence_band_top_percent": {"N 2p": 86, "Sr 4d": 10, "Nb 4d": 1, "the rest": 4}, "shares_within_0.3_eV_of_the_conduction_band_bottom_percent": {"Sr 4d": 37, "Nb 4d": 34, "N 2p": 12, "the rest": 17}, "shares_of_the_highest_filled_state_percent": {"N 2p": 89, "Sr 4d": 6, "Nb 4d": 1, "the rest": 4}, "shares_of_the_lowest_empty_state_percent": {"Nb 4d": 5, "N 2p": 4, "Sr 4d": 3, "the rest": 88}}, "structure": {"cell": {"a": 11.788, "b": 6.886, "c": 5.557}, "sites": [["Sr", "8b", 0.1611, 0.1704, 0], ["Nb", "4a", 0, 0.3446, 0.5278], ["N", "4a", 0, 0.3911, 0.8766], ["N", "8b", 0.1365, 0.1977, 0.4704]], "relaxed_in": "r²SCAN", "starting_structure": "a guess, made by putting other elements into a known structure and scaling its cell"}, "ground_state": {"method": "r²SCAN", "program": "our DFT code", "energy_above_hull_meV_per_atom": 0, "magnetic_order": "none"}, "notes_on_the_results": {"notes": ["The remaining notes are on the crystal's structure and ground state.", "The crystal's relaxation moved far from the starting structure."]}, "run_times": {"this_property": ["Our DFT code, r²SCAN single point with density of states, 2 runs (12 atoms, 5×5×5 k-mesh, 10×10×10 k-mesh for the density of states): 36 to 40 s each on 16 vCPUs (AMD EPYC).", "Of these, the runs added for the analysis of the shells (methods run: r²SCAN) used 11 vCPU-minutes.", "Of these, the runs added for the analysis of the band edges (methods run: r²SCAN) used 9.6 vCPU-minutes.", "A calculation may also rest on runs that weren't added for it."]}}